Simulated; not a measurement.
{"formula": "Y2In3Si", "space_group": "Pmm2", "property": "plasma frequency and Fermi velocity", "method": {"name": "r²SCAN", "program": "The DFT code and BoltzTraP2 26.3.1", "known_error": "In our tests on 28 metals, its plasma frequencies missed the measured ones by 13% in the median and were mostly too high, most of all in the magnets Fe and FeSn, at 1.7 and 2.6 times the measured."}, "notes": ["BoltzTraP2 interpolated the bands from 252 irreducible k-points. The sums over the Fermi surface are at 300 K, without spin–orbit coupling. The plasma frequency is Drude's, unscreened. All electrons are taken to have one mean free path λ, which isn't calculated. Correlations that make electrons heavier are left out."], "structure": {"cell": {"a": 3.901, "b": 4.639, "c": 8.018}, "sites": [["Y", "1a", 0, 0, 0], ["Y", "1b", 0, 0.5, 0.4577], ["In", "1c", 0.5, 0, 0.3079], ["In", "1c", 0.5, 0, 0.6503], ["In", "1d", 0.5, 0.5, 0.8315], ["Si", "1d", 0.5, 0.5, 0.1551]], "relaxed_in": "r²SCAN", "starting_structure": "a guess, made by putting other elements into a known structure and scaling its cell"}, "values": {"plasma_frequency_eV": 3.68, "rms_fermi_velocity_1e5_m_per_s": 5.65, "resistivity_times_mean_free_path_1e-16_ohm_m2": 22.0, "lowest_plasma_frequency_eV": 3.52, "highest_plasma_frequency_eV": 3.81, "resistivity_times_mean_free_path_along_best_axis_1e-16_ohm_m2": 20.0, "resistivity_times_mean_free_path_along_worst_axis_1e-16_ohm_m2": 25.5}, "ground_state": {"method": "r²SCAN", "program": "dft", "energy_above_hull_meV_per_atom": 197, "magnetic_order": "none"}, "notes_on_the_results": {"notes": ["The plasma frequency is 3.81 eV along b, 3.69 along a and 3.52 along c, with a root mean square of 3.68. On their own k-mesh, these sums have 0.39 states per eV and atom at the Fermi level.", "The resistivity times λ is 20.0 × 10⁻¹⁶ Ω m² along b, 21.3 along a and 25.5 along c, with a harmonic mean of 22.0."]}, "run_times": {"this_property": ["r²SCAN single point with band energies (6 atoms, 320 k-points, bands at 99 k-points): 18 s on 4 vCPUs (AMD EPYC).", "r²SCAN single point with band energies, 2 runs (6 atoms, 320 k-points): 8 s (bands at 252 k-points) and 12 s (bands at 320 k-points) on 16 vCPUs (AMD EPYC).", "BoltzTraP2, band interpolation and Boltzmann transport, 2 runs (6 atoms, 6 bands): 6 s (99 irreducible k-points) and 7 s (252 irreducible k-points) on 4 vCPUs (AMD EPYC).", "Together these used 7.4 vCPU-minutes."]}}